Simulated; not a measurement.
{"formula": "Ra2CeIrO6", "space_group": "Fm-3m", "property": "orbital make-up of the electronic states", "method": {"name": "r²SCAN, with Löwdin's projections of the states", "program": "our DFT code", "known_error": "In our tests on 61 crystals, our DFT code and VASP agreed within 0.05 eV on a centre and 1 point on a share nine times in ten, but another choice of orbitals often changes a share by 10 to 60% of itself, and typically moves a centre by 0.1 eV, or by 0.3 for an early metal's d and 0.7 for a metal's p."}, "notes": ["Our DFT code projects the states on free atoms' orbitals, made orthogonal by Löwdin's method, and our own script averages over energy, so counts and shares are approximate.", "A shell's centre is the mean energy of the middle 80% of its filled states, over all its element's atoms, and its marks are the means around their 10% and 90% points. Its count includes its share of the bonds, so a formally empty shell has one too.", "What a shell has below the lowest energy that is counted, as in the 2s bands of N, O and F, is left out, so its count can be short.", "Energies are from the Fermi level, and states are counted down to −12 eV. A shell may have gaps between its marks, so its centre is a mean and needn't be a level. Weight in a distant band can pull a mark far out, and the centre too.", "Densities of states are of both spins, and are converged to about 5%, except beside narrow peaks and in dips. Those at the Fermi level are averaged over about 0.1 eV, so beside a steep edge they take in its tail.", "The rest of the states lies in shells that aren't named, such as most elements' outer s, or in no orbital, as between the atoms. Most metals' empty p shells aren't projected on, so their neighbours' counts and shares take in part of that weight.", "The empty d shell of Ra is projected on for the shares, and not for the counts.", "The d shells of Ra and Ce are wide enough to take in part of the neighbours' states, so their weight in the filled states and at the Fermi level can be too high.", "These states are calculated without spin–orbit coupling, which would split Ce 4f and Ir 5d.", "The remaining notes are on the crystal's structure and ground state.", "Nearly all the compounds of Ra from which the hull is built are copies of like elements' compounds, so a missing competing phase is likelier than usual.", "r²SCAN leaves the 4f electron of trivalent Ce at the Fermi level, which can make an insulator a metal. A partly filled 4f shell has several states in r²SCAN, and a calculation can end in one that is up to 0.1 eV per atom above the lowest.", "Without a U, r²SCAN can turn an insulating oxide or halide with moments into a metal.", "The magnetic orders were compared without spin–orbit coupling, which is strong on Ir, and can change which is lowest.", "r²SCAN can give a metal moments that are too large, or that the real one lacks, and can choose the wrong order."], "caution": "The crystal's structure or ground state is in some doubt; see the notes after the results.", "values": {"filled_shells": {"Ce 5d": {"electrons_per_atom": 1.7, "centre_eV": -4.25, "lower_mark_eV": -8.5, "upper_mark_eV": -1.4}, "Ce 4f": {"electrons_per_atom": 1.0, "centre_eV": -2.32, "lower_mark_eV": -4.7, "upper_mark_eV": -0.2}, "Ir 5d": {"electrons_per_atom": 6.6, "centre_eV": -3.5, "lower_mark_eV": -6.1, "upper_mark_eV": -0.2}, "O 2p": {"electrons_per_atom": 4.9, "centre_eV": -3.53, "lower_mark_eV": -5.9, "upper_mark_eV": -1.8}}, "states_at_the_fermi_level_per_eV_per_atom": 0.41, "mean_states_per_eV_per_atom_in_ranges_from_the_fermi_level": {"−1.5 to 0 eV": 0.33, "−0.3 to 0 eV": 0.53, "0 to 0.3 eV": 0.28, "0 to 1.5 eV": 0.8}, "shares_at_the_fermi_level_percent": {"Ir 5d": 53, "O 2p": 30, "Ce 4f": 12, "Ra 6d": 2, "Ce 5d": 1, "the rest": 2}, "states_at_the_fermi_level_per_eV_per_atom_of_its_element": {"Ra 6d": 0.051, "Ce 5d": 0.051, "Ce 4f": 0.48, "Ir 5d": 2.15, "O 2p": 0.2}}, "structure": {"cell": {"a": 8.514}, "sites": [["Ra", "8c", 0.25, 0.25, 0.25], ["Ce", "4a", 0, 0, 0], ["Ir", "4b", 0.5, 0.5, 0.5], ["O", "24e", 0.2635, 0, 0]], "relaxed_in": "r²SCAN", "starting_structure": "a guess, made by putting other elements into another crystal's structure, with its cell estimated from like compounds, by learned potentials and a fit to DFT's volumes"}, "ground_state": {"method": "r²SCAN", "program": "our DFT code", "energy_above_hull_meV_per_atom": 0, "magnetic_order": "ferromagnetic"}, "notes_on_the_results": {"notes": ["Within 1.5 eV of the Fermi level the density of states, per eV and atom and averaged over about 0.1 eV, is highest (3.57) at +1.30 eV. It stays above half of that from +1.18 to +1.43 eV. Unaveraged, it is under 0.002, as in a gap or a very light band, from about +0.43 to +0.93 eV.", "The remaining notes are on the crystal's structure and ground state.", "The Ir ions lie on a symmetry axis and, by a rough count from the net moment, may have their d level partly filled. Uniform strains that split it led to no clearly lower state, but no run started from a Jahn–Teller distortion that alternates from ion to ion. So r²SCAN could have missed a gap that needs such a distortion, or an order of the orbitals or charges.", "Spin–orbit coupling takes the ground state's largest spin moment from 0.48 to 0.23 μB."]}, "run_times": {"this_property": ["Our DFT code, r²SCAN single point with density of states, 2 runs (10 atoms, 7×7×7 k-mesh, 14×14×14 k-mesh for the density of states, spin-polarised): 31 to 40 s each on 16 vCPUs (Intel Xeon).", "Of these, the runs added for the analysis of the shells (methods run: r²SCAN) used 11 vCPU-minutes.", "Of these, the runs added for the analysis of the Fermi level (methods run: r²SCAN) used 8.3 vCPU-minutes.", "A calculation may also rest on runs that weren't added for it."]}}